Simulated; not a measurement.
{"material": "amorphous Al₄₅Ta₃₇Si₁₈ oxide", "family": "silicate, aluminate and oxynitride glasses", "design": {"Al": 45, "Mg": 0, "Sr": 0, "La": 0, "Y": 0, "Sc": 0, "Ta": 37, "Ti": 0, "nitrogen": 0}, "nominal_atomic_percent": {"Al": 15.2, "Ta": 12.5, "Si": 6.08, "O": 66.22}, "method": "One small cell of this glass, which a learned potential quenched from the melt. r²SCAN in the DFT code relaxed the atoms without spin, in a cell whose volume the potential had set, and HSE06 was run on the result. A gap lies between a cell's highest filled and lowest empty levels at Γ, so tail and defect states count. The formation energy is from the elements' crystals and O₂ and N₂ molecules, with no correction. The quench is many orders of magnitude faster than any real melt's, and the glass has no hydrogen or pores, so a deposited film may be denser or lighter. This composition may crystallise or unmix when it is really melted.", "check_against_measurements": "None of these values has been checked against measurements.", "atoms_in_the_cell": {"Al": 12, "O": 53, "Si": 5, "Ta": 10}, "shows_crystalline_order": false, "formation_energy_ev_per_atom": -3.008, "r2scan_gap_ev": 3.623, "hse06_gap_ev": 4.747, "relaxation": {"converged": true, "steps": 9, "energy_change_ev": -0.232, "largest_force_left_ev_per_angstrom": 0.036}, "structure_from_the_learned_potential": {"cubic_cell_side_angstrom": 10.424, "positions_angstrom": {"Al": [[1.354, 2.511, 2.741], [9.894, 3.314, 0.136], [2.297, 7.757, 6.21], [8.282, 1.665, 8.842], [7.084, 4.383, 7.89], [5.338, 6.586, 6.191], [10.036, 4.536, 8.015], [1.989, 5.28, 9.701], [5.962, 1.05, 4.534], [3.92, 9.829, 5.857], [9.987, 4.573, 2.897], [0.449, 0.393, 0.364]], "O": [[4.78, 7.951, 2.543], [9.859, 6.284, 8.042], [9.649, 1.609, 10.113], [10.23, 9.049, 0.744], [4.106, 7.908, 6.059], [3.582, 2.279, 8.202], [8.261, 4.609, 3.36], [0.686, 0.868, 2.166], [2.181, 9.322, 5.249], [8.813, 8.661, 6.152], [7.678, 7.569, 2.71], [5.025, 3.029, 0.907], [1.267, 8.034, 7.576], [8.425, 4.205, 0.498], [6.455, 7.497, 7.156], [6.32, 2.777, 7.883], [10.349, 6.254, 2.675], [8.796, 2.956, 5.468], [6.504, 1.426, 2.83], [6.17, 6.055, 4.622], [5.493, 4.888, 6.894], [7.365, 5.731, 8.985], [6.035, 2.927, 4.99], [4.732, 10.324, 1.373], [0.502, 3.595, 4.055], [8.045, 5.265, 6.501], [8.698, 3.406, 8.327], [2.548, 5.297, 8.044], [2.031, 6.16, 5.602], [4.714, 1.108, 5.95], [2.569, 9.44, 2.661], [4.698, 10.087, 4.093], [1.609, 1.489, 4.377], [10.167, 8.902, 3.449], [8.806, 8.432, 8.808], [9.922, 0.486, 5.25], [8.521, 0.601, 7.496], [0.825, 9.944, 9.155], [0.224, 3.47, 1.689], [0.55, 4.221, 9.487], [1.031, 1.667, 7.182], [8.959, 6.802, 0.373], [0.634, 4.133, 6.623], [3.188, 3.764, 5.964], [1.988, 1.289, 10.272], [4.727, 5.054, 2.583], [1.364, 6.871, 10.141], [7.046, 1.234, 10.108], [3.276, 10.067, 7.553], [6.521, 5.974, 0.985], [3.135, 4.815, 0.448], [2.959, 3.054, 2.468], [7.266, 0.159, 5.203]], "Si": [[2.151, 4.88, 6.552], [4.182, 9.471, 2.66], [3.883, 4.023, 1.603], [7.845, 5.642, 0.116], [8.574, 10.312, 6.058]], "Ta": [[0.218, 2.348, 5.56], [0.286, 8.044, 9.161], [5.887, 1.402, 1.105], [7.442, 4.22, 4.967], [9.455, 7.746, 2.042], [1.132, 10.1, 3.761], [5.957, 6.525, 2.703], [8.275, 7.329, 7.394], [4.713, 2.87, 6.811], [2.219, 0.894, 8.439]]}}, "structure_relaxed_by_dft": {"cubic_cell_side_angstrom": 10.424, "positions_angstrom": {"Al": [[1.364, 2.514, 2.773], [9.935, 3.329, 0.144], [2.283, 7.764, 6.182], [8.352, 1.646, 8.892], [7.036, 4.386, 7.925], [5.334, 6.574, 6.18], [9.991, 4.554, 8.016], [1.988, 5.301, 9.678], [5.964, 1.062, 4.519], [3.921, 9.824, 5.868], [9.973, 4.571, 2.876], [0.504, 0.353, 0.364]], "O": [[4.798, 7.947, 2.529], [9.84, 6.311, 8.025], [9.73, 1.617, 10.129], [10.231, 9.061, 0.762], [4.096, 7.895, 6.028], [3.575, 2.263, 8.153], [8.258, 4.587, 3.403], [0.733, 0.864, 2.179], [2.187, 9.351, 5.25], [8.812, 8.68, 6.154], [7.686, 7.592, 2.694], [5.021, 3.043, 0.907], [1.249, 8.031, 7.547], [8.477, 4.226, 0.547], [6.455, 7.493, 7.124], [6.248, 2.81, 7.874], [10.344, 6.253, 2.653], [8.785, 2.917, 5.492], [6.525, 1.429, 2.807], [6.2, 6.027, 4.614], [5.456, 4.9, 6.888], [7.348, 5.726, 9.013], [6.038, 2.929, 4.976], [4.745, 10.33, 1.372], [0.452, 3.571, 4.058], [8.027, 5.228, 6.537], [8.664, 3.409, 8.379], [2.535, 5.332, 8.014], [1.99, 6.172, 5.565], [4.711, 1.099, 5.936], [2.584, 9.435, 2.644], [4.716, 10.074, 4.074], [1.605, 1.503, 4.414], [10.211, 8.882, 3.461], [8.734, 8.447, 8.807], [9.928, 0.489, 5.227], [8.563, 0.615, 7.51], [0.814, 9.934, 9.127], [0.289, 3.493, 1.685], [0.541, 4.244, 9.466], [0.992, 1.659, 7.214], [8.948, 6.811, 0.387], [0.599, 4.134, 6.622], [3.155, 3.781, 5.952], [2.092, 1.175, 10.28], [4.676, 5.096, 2.562], [1.346, 6.895, 10.09], [7.09, 1.265, 10.145], [3.294, 10.033, 7.57], [6.544, 5.946, 1.028], [3.096, 4.779, 0.441], [2.98, 3.034, 2.503], [7.271, 0.188, 5.214]], "Si": [[2.116, 4.896, 6.529], [4.199, 9.46, 2.645], [3.861, 4.023, 1.607], [7.851, 5.641, 0.129], [8.58, 10.325, 6.065]], "Ta": [[0.22, 2.335, 5.584], [0.281, 8.057, 9.126], [5.877, 1.416, 1.102], [7.452, 4.2, 5.008], [9.447, 7.742, 2.03], [1.143, 10.09, 3.744], [5.96, 6.507, 2.719], [8.265, 7.365, 7.408], [4.685, 2.875, 6.779], [2.231, 0.866, 8.433]]}}, "run_times": ["a learned potential's quench at 7 K/ps in LAMMPS, 4 melts to a run, 4 runs (397 to 402 atoms): 3,960 to 4,560 s each on 4 vCPUs (AMD EPYC).", "a learned potential's quench of 6 small cells in LAMMPS (80 atoms): 295 s on 4 vCPUs (AMD EPYC).", "r²SCAN relaxation, 6 runs (80 atoms): 47 to 100 s each on 16 vCPUs (Intel Xeon).", "r²SCAN single point, 6 runs (80 atoms): 7 to 29 s each on 16 vCPUs (Intel Xeon).", "HSE06 single point, 6 runs (80 atoms): 16 to 50 s each on 16 vCPUs (Intel Xeon)."]}